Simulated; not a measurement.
{"series": "N replaced by 3 Br, on bare β-Si₃N₄(10-10)", "what_changes": "the coverage", "about": "These values are gathered from the members' own records, and the series may have further members that aren't given here. A pair of members is compared in the methods that have both. The methods disagree on it if two put it in opposite orders, each by more than any stated margin, and it's otherwise too close to tell if one is within that margin. Signs are counted likewise. A percentage is null where the mean size is within the margin. Agreement between methods doesn't show that they're right.", "quantities": [{"quantity": "the mean energy of N(surface) + 3 HBr(g) → 3 Br(surface) + NH₃(g), in eV", "methods_and_checks": ["r²SCAN+rVV10, on the lowest structures that a search on learned potentials and DFT's relaxations found. A mean or a change counts from the starting surface. RPBE, rev-vdW-DF2 and HSE06 are single points on the r²SCAN+rVV10 structures and lattice, and of those only rev-vdW-DF2 has dispersion. The cell keeps the untreated lattice, so a modified layer can be strained. Energies have no zero-point, thermal or spin–orbit terms, and none is a barrier. These values haven't been checked against measurements."], "members": [{"member": "0.8 per nm², or 1/6 for each (1×1) cell of the unreconstructed face", "note": "Back bonds broken in the cell, besides those of the atoms that were exchanged: 2. Added atoms that lie beneath a neighbour: 0. New bonds among the surface's own atoms: 1 N–N. These changes count from a shifted, turned or mirrored copy of the starting surface, which is nearer to this structure.", "r²SCAN+rVV10": -7.11, "RPBE": -6.9, "rev-vdW-DF2": -7.05, "HSE06": -6.98}, {"member": "1.5 per nm², or 1/3 for each (1×1) cell of the unreconstructed face", "note": "Back bonds broken in the cell, besides those of the atoms that were exchanged: 6. Added atoms that lie beneath a neighbour: 0. Atoms other than H, N, O, S and halogens that lie over 1.2 Å from the starting places that they best match: 2 Si (up to 2.7 Å). New bonds among the surface's own atoms: 5 Si–N.", "r²SCAN+rVV10": -5.51, "RPBE": -4.73, "rev-vdW-DF2": -5.24, "HSE06": -5.17}, {"member": "2.3 per nm², or 1/2 for each (1×1) cell of the unreconstructed face", "note": "Back bonds broken in the cell, besides those of the atoms that were exchanged: 6. Added atoms that lie beneath a neighbour: 0. Atoms other than H, N, O, S and halogens that lie over 1.2 Å from the starting places that they best match: 2 Si (up to 2.8 Å). New bonds among the surface's own atoms: 5 Si–N.", "r²SCAN+rVV10": -4.86, "RPBE": -3.61, "rev-vdW-DF2": -4.54, "HSE06": -4.38}, {"member": "3.0 per nm², or 2/3 for each (1×1) cell of the unreconstructed face", "note": "Back bonds broken in the cell, besides those of the atoms that were exchanged: 17. Added atoms that lie beneath a neighbour: 3. Atoms other than H, N, O, S and halogens that lie over 1.2 Å from the starting places that they best match: 12 Si (up to 5.0 Å; 9 lifted by over 1.5 Å, and at most 3.7). With so many moved, another matching of the atoms could give far fewer broken and new bonds. New bonds among the surface's own atoms: 20 Si–N. Its own record lists a doubt.", "r²SCAN+rVV10": -3.78, "RPBE": -3.51, "rev-vdW-DF2": -3.61, "HSE06": -3.68}, {"member": "4.5 per nm², or 1 for each (1×1) cell of the unreconstructed face", "note": "Back bonds broken in the cell, besides those of the atoms that were exchanged: 18. Added atoms that lie beneath a neighbour: 0. Atoms other than H, N, O, S and halogens that lie over 1.2 Å from the starting places that they best match: 12 Si (up to 5.5 Å; 11 lifted by over 1.5 Å, and at most 4.3). With so many moved, another matching of the atoms could give far fewer broken and new bonds. New bonds among the surface's own atoms: 19 Si–N.", "r²SCAN+rVV10": -3.73, "RPBE": -3.04, "rev-vdW-DF2": -3.49, "HSE06": -3.45}], "agreement": {"margin": 0.03, "all methods": {"on_each_member's_sign": {"agree": 5, "disagree": 0}, "on_each_pair's_order": {"agree": 10, "disagree": 0}}, "RPBE against r²SCAN+rVV10": {"on_each_member's_sign": {"agree": 5, "disagree": 0}, "on_each_pair's_order": {"agree": 10, "disagree": 0}, "mean_difference": 0.64, "mean_absolute_difference_as_percent_of_the_mean_size": 12.8, "mean_absolute_difference_in_changes_between_members_as_percent_of_their_mean_size": 30.5}, "rev-vdW-DF2 against r²SCAN+rVV10": {"on_each_member's_sign": {"agree": 5, "disagree": 0}, "on_each_pair's_order": {"agree": 10, "disagree": 0}, "mean_difference": 0.212, "mean_absolute_difference_as_percent_of_the_mean_size": 4.2, "mean_absolute_difference_in_changes_between_members_as_percent_of_their_mean_size": 7.3}, "HSE06 against r²SCAN+rVV10": {"on_each_member's_sign": {"agree": 5, "disagree": 0}, "on_each_pair's_order": {"agree": 10, "disagree": 0}, "mean_difference": 0.266, "mean_absolute_difference_as_percent_of_the_mean_size": 5.3, "mean_absolute_difference_in_changes_between_members_as_percent_of_their_mean_size": 11.4}}}, {"quantity": "the rise of the vacuum level over the slab's inside, in eV", "methods_and_checks": ["r²SCAN+rVV10, on the lowest structures that a search on learned potentials and DFT's relaxations found. A mean or a change counts from the starting surface. RPBE, rev-vdW-DF2 and HSE06 are single points on the r²SCAN+rVV10 structures and lattice, and of those only rev-vdW-DF2 has dispersion. The cell keeps the untreated lattice, so a modified layer can be strained. Energies have no zero-point, thermal or spin–orbit terms, and none is a barrier. These values haven't been checked against measurements. A rebuilt layer's shift of levels depends on the structure that its search ended in, which all the methods share. In 76 such layers a second search moved it by a mean 22% (0.24 eV) in r²SCAN+rVV10, and by up to 2 eV, with a change of sign. It moved 78 plain overlayers' shifts by a mean 4%, and seven of those by 0.05 to 0.5 eV."], "members": [{"member": "0.8 per nm², or 1/6 for each (1×1) cell of the unreconstructed face", "r²SCAN+rVV10": -0.11, "RPBE": -0.08, "rev-vdW-DF2": -0.14, "HSE06": -0.12}, {"member": "1.5 per nm², or 1/3 for each (1×1) cell of the unreconstructed face", "r²SCAN+rVV10": -0.09, "RPBE": -0.07, "rev-vdW-DF2": -0.16, "HSE06": -0.09}, {"member": "2.3 per nm², or 1/2 for each (1×1) cell of the unreconstructed face", "r²SCAN+rVV10": -0.02, "RPBE": -0.01, "rev-vdW-DF2": -0.1, "HSE06": -0.03}, {"member": "3.0 per nm², or 2/3 for each (1×1) cell of the unreconstructed face", "note": "Its own record lists a doubt.", "r²SCAN+rVV10": -0.22, "RPBE": -0.19, "rev-vdW-DF2": -0.27, "HSE06": -0.22}, {"member": "4.5 per nm², or 1 for each (1×1) cell of the unreconstructed face", "r²SCAN+rVV10": -0.06, "RPBE": -0.06, "rev-vdW-DF2": -0.12, "HSE06": -0.07}], "agreement": {"margin": 0.03, "all methods": {"on_each_member's_sign": {"agree": 4, "disagree": 0, "too_close_to_tell": 1}, "on_each_pair's_order": {"agree": 6, "disagree": 0, "too_close_to_tell": 4}}, "RPBE against r²SCAN+rVV10": {"on_each_member's_sign": {"agree": 4, "disagree": 0, "too_close_to_tell": 1}, "on_each_pair's_order": {"agree": 7, "disagree": 0, "too_close_to_tell": 3}, "mean_difference": 0.018, "mean_absolute_difference_as_percent_of_the_mean_size": 18.0, "mean_absolute_difference_in_changes_between_members_as_percent_of_their_mean_size": 17.8}, "rev-vdW-DF2 against r²SCAN+rVV10": {"on_each_member's_sign": {"agree": 4, "disagree": 0, "too_close_to_tell": 1}, "on_each_pair's_order": {"agree": 6, "disagree": 0, "too_close_to_tell": 4}, "mean_difference": -0.058, "mean_absolute_difference_as_percent_of_the_mean_size": 58.0, "mean_absolute_difference_in_changes_between_members_as_percent_of_their_mean_size": 26.7}, "HSE06 against r²SCAN+rVV10": {"on_each_member's_sign": {"agree": 4, "disagree": 0, "too_close_to_tell": 1}, "on_each_pair's_order": {"agree": 8, "disagree": 0, "too_close_to_tell": 2}, "mean_difference": -0.006, "mean_absolute_difference_as_percent_of_the_mean_size": 6.0, "mean_absolute_difference_in_changes_between_members_as_percent_of_their_mean_size": 6.7}}}, {"quantity": "the energy to take off SiBr₄(g), in eV", "methods_and_checks": ["r²SCAN+rVV10. Each value is one local removal from the lowest structure that a search found, with ligands from within 5 Å. What stays behind was only relaxed, so a value is an upper bound, and can jump by several eV between members with the atom that was within reach and how well its hole heals. All the methods share those structures, so their agreement doesn't make such a jump a trend in etching. None has been checked against a measurement. RPBE, rev-vdW-DF2 and HSE06 are single points on the r²SCAN+rVV10 structures and lattice, and of those only rev-vdW-DF2 has dispersion. The cell keeps the untreated lattice, so a modified layer can be strained. Energies have no zero-point, thermal or spin–orbit terms, and none is a barrier."], "members": [{"member": "1.5 per nm², or 1/3 for each (1×1) cell of the unreconstructed face", "note": "Bonds cut: 3 Si–N and 3 Si–Br. It had 1 of its 4 ligands, and took 3 from other atoms.", "r²SCAN+rVV10": 9.12, "RPBE": 6.94, "rev-vdW-DF2": 8.69, "HSE06": 8.55}, {"member": "2.3 per nm², or 1/2 for each (1×1) cell of the unreconstructed face", "note": "Bonds cut: 3 Si–N and 3 Si–Br. It had 1 of its 4 ligands, and took 3 from other atoms.", "r²SCAN+rVV10": 6.97, "RPBE": 3.49, "rev-vdW-DF2": 6.3, "HSE06": 5.83}, {"member": "3.0 per nm², or 2/3 for each (1×1) cell of the unreconstructed face", "note": "Bonds cut: 3 Si–N and 5 Si–Br. It had 1 of its 4 ligands, but by the net change it left 1 of those behind, and took 4 from other atoms. With the rest in its lowest known form it would be 5.19 eV in r²SCAN+rVV10. Its own record lists a doubt.", "r²SCAN+rVV10": 5.92, "RPBE": 2.92, "rev-vdW-DF2": 5.52, "HSE06": 4.6}, {"member": "4.5 per nm², or 1 for each (1×1) cell of the unreconstructed face", "note": "Bonds cut: 2 Si–Br and 2 Si–N. It had 2 of its 4 ligands, and took 2 from other atoms.", "r²SCAN+rVV10": 4.18, "RPBE": 1.28, "rev-vdW-DF2": 3.75, "HSE06": 3.12}], "agreement": {"margin": 0.03, "all methods": {"on_each_member's_sign": {"agree": 4, "disagree": 0}, "on_each_pair's_order": {"agree": 6, "disagree": 0}}, "RPBE against r²SCAN+rVV10": {"on_each_member's_sign": {"agree": 4, "disagree": 0}, "on_each_pair's_order": {"agree": 6, "disagree": 0}, "mean_difference": -2.89, "mean_absolute_difference_as_percent_of_the_mean_size": 44.1, "mean_absolute_difference_in_changes_between_members_as_percent_of_their_mean_size": 25.2}, "rev-vdW-DF2 against r²SCAN+rVV10": {"on_each_member's_sign": {"agree": 4, "disagree": 0}, "on_each_pair's_order": {"agree": 6, "disagree": 0}, "mean_difference": -0.482, "mean_absolute_difference_as_percent_of_the_mean_size": 7.4, "mean_absolute_difference_in_changes_between_members_as_percent_of_their_mean_size": 5.1}, "HSE06 against r²SCAN+rVV10": {"on_each_member's_sign": {"agree": 4, "disagree": 0}, "on_each_pair's_order": {"agree": 6, "disagree": 0}, "mean_difference": -1.02, "mean_absolute_difference_as_percent_of_the_mean_size": 15.6, "mean_absolute_difference_in_changes_between_members_as_percent_of_their_mean_size": 14.7}}}]}